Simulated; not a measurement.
{"formula": "K5CuPoO2", "space_group": "P4/mmm", "property": "Bader charges", "method": {"name": "r²SCAN+rVV10, with Bader's analysis of the density", "program": "our DFT code", "known_error": "In our tests on over 100 crystals, our DFT code's and VASP's mean charges of an element differed by 0.01 e in the median, and by about 0.3 e at most, in perchlorates, where our DFT code's match a calculation with all the electrons."}, "notes": ["A Bader charge is not an oxidation state: in a salt it's usually smaller, and in an alloy it also counts how the atoms share the space.", "Our own script averages the atoms' charges, and gives any maximum of the density on a bond between two like atoms of a non-metal or metalloid to those atoms.", "The values leave out spin–orbit coupling.", "The remaining notes are on the crystal's structure and ground state.", "Nearly all the compounds of Po from which the hull is built are copies of like elements' compounds, so a missing competing phase is likelier than usual.", "r²SCAN+rVV10 puts Cu's and Ag's filled d levels too high, so such a compound's gap is typically 0.6 to 1.1 eV too narrow, and can close."], "structure": {"cell": {"a": 5.38, "c": 8.927}, "sites": [["K", "1a", 0, 0, 0], ["K", "4i", 0, 0.5, 0.2714], ["Cu", "1b", 0, 0, 0.5], ["Po", "1c", 0.5, 0.5, 0], ["O", "2g", 0, 0, 0.3004]], "relaxed_in": "r²SCAN+rVV10", "starting_structure": "a guess, made by putting other elements into another crystal's structure, with its cell estimated from like compounds, by learned potentials and a fit to DFT's volumes"}, "values": {"mean_charges_e": {"K": 0.77, "Cu": 0.26, "Po": -1.47, "O": -1.33}, "mean_basin_volumes_Å3": {"K": 22.9, "Cu": 30.1, "Po": 64.5, "O": 18.4}}, "ground_state": {"method": "r²SCAN+rVV10", "program": "our DFT code", "energy_above_hull_meV_per_atom": 0, "magnetic_order": "none"}, "notes_on_the_results": {"notes": ["The basins leave out 5% of the cell, where the density is under 0.001 electrons per bohr³."]}, "run_times": {"this_property": ["Our DFT code, r²SCAN+rVV10 single point with Bader charges (9 atoms, 150 k-points): 35 s on 4 vCPUs (Intel Xeon)."]}}